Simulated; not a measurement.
{"formula": "Gd2Ni2Cu", "space_group": "Immm", "property": "Bader charges", "method": {"name": "r²SCAN, with Bader's analysis of the density", "program": "our DFT code", "known_error": "In our tests on over 100 crystals, our DFT code's and VASP's mean charges of an element differed by 0.01 e in the median, and by about 0.3 e at most, in perchlorates, where our DFT code's match a calculation with all the electrons."}, "notes": ["A Bader charge is not an oxidation state: in a salt it's usually smaller, and in an alloy it also counts how the atoms share the space.", "Our own script averages the atoms' charges, and gives any maximum of the density on a bond between two like atoms of a non-metal or metalloid to those atoms.", "Electrons between the atoms, as in an electride, count as an atom's unless the density has a maximum there.", "The remaining notes are on the crystal's structure and ground state.", "r²SCAN can choose the wrong magnetic order in a metal."], "caution": "The crystal's structure or ground state is in some doubt; see the notes after the results.", "structure": {"cell": {"a": 4.204, "b": 5.216, "c": 8.199}, "sites": [["Gd", "4i", 0, 0, 0.3016], ["Ni", "4g", 0, 0.2574, 0], ["Cu", "2b", 0, 0.5, 0.5]], "relaxed_in": "r²SCAN", "starting_structure": "a guess, made by putting other elements into another crystal's structure, and relaxing or resizing it with learned potentials"}, "values": {"mean_charges_e": {"Gd": 1.29, "Ni": -0.96, "Cu": -0.65}, "mean_basin_volumes_Å3": {"Gd": 18.3, "Ni": 17.8, "Cu": 17.7}}, "ground_state": {"method": "r²SCAN", "program": "our DFT code", "energy_above_hull_meV_per_atom": 0, "magnetic_order": "ferromagnetic", "kind_of_order_is_decided_in_this_method": false}, "notes_on_the_results": {"notes": ["The remaining notes are on the crystal's structure and ground state.", "The magnetic order is undecided, since the lowest states are too close to rank with confidence."]}, "run_times": {"this_property": ["Our DFT code, r²SCAN single point with Bader charges (5 atoms, 960 k-points, spin-polarised): 1.9 min on 4 vCPUs (Intel Xeon)."]}}